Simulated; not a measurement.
{"material": "P6₃/mcm Zr₅Si₃(10-10) on F-43m BN(110)", "family": "metals on semiconductors and insulators", "design": {"substrate": "BN F-43m", "film": "Zr5Si3", "fit": 1}, "method": "One abrupt interface between two stoichiometric slabs in vacuum, at 0 K, with the film strained to the substrate. Indices are on the axes of each space group's standard setting. Each crystal was relaxed beforehand in r²SCAN+rVV10 in VASP. The learned potential PET-MAD ranked its faces and endings, and with D3 chose the arrangement, and but for magnetic metals and some other magnets set the film's thinning and inner displacements and each slab's far face, which DFT holds as they are. r²SCAN+rVV10 in our DFT code (PAW, 480 eV, dipole correction) relaxed up to 6 Å on each side of the interface, and the same atoms of each slab alone, for up to three pairs of endings. The values are those of the pair with the highest work of separation less the cost of its two cuts, which is the potential's less what the bare slabs gain in DFT. Band edges are those of the unstrained bulk crystals in HSE06, plus any spin–orbit shift from r²SCAN in VASP, lined up by the atoms' potentials in each slab's middle, and followed to the interface along any field there.", "check_against_measurements": {"summary": "The barriers were compared with published measurements on 249 pairs, whatever face was measured and with a pair's two barriers related by its measured gap, and were 0.45 eV off for electrons and 0.53 for holes (root mean square), with the largest misses on wide gaps. Their differences between two substrates under one metal beat predicting none, though for electrons only narrowly without the gaps of over 5 eV, but those between two metals on one substrate didn't: they were 0.44 eV off against 0.38, though 70% of those measured at 0.2 eV or more had the right sign. The works were compared with those of 62 pairs, mostly from liquid drops on ceramics or glass and then raised by 28% (the median by which the solid metals' calculated surface energies exceed their liquids' measured surface tensions), and were 0.76 J/m² too high on average, most of all on nitrides, SiC and diamond, and their differences were worse than predicting none (1.04 against 0.54 J/m²). The dipole is unchecked. Where two metals' barriers were calculated to differ by 0.65 eV or more, the measured difference was typically a third of that, so a ranking of metals is the calculation's, and may not hold in real contacts. The 25 electron barriers that were calculated at 0.6 eV or less, with 1.5 eV or more for holes, were 0.5 eV too low on average. About a fifth of the library was added after this comparison: most of its magnets, ordered alloys and semimetals, every crystal of over 24 atoms, and those with Pr, Nd or a noble gas. Eleven electron barriers with those metals, seven of them Cr's, were then 0.77 eV off, or 0.43 without Cr on BN, which was 2.2 eV too low. Three more were stopped unfinished.", "properties": {"electron barrier": {"bar": "missed, with an error in a change of substrate of 0.63 eV, against a bar of 0.40 and 1.31 for predicting no change", "least_change_taken_as_resolved": "0.65 eV"}, "hole barrier": {"bar": "missed, with an error in a change of substrate of 0.80 eV, against a bar of 0.40 and 1.71 for predicting no change", "least_change_taken_as_resolved": "0.8 eV"}}, "failed": {"a barrier's change between two metals on one substrate": "an error of 0.44 eV, against a bar of 0.40 and 0.38 for predicting no change", "work of separation": "an error in a change of 1.04 J/m², against a bar of 0.45 and 0.54 for predicting no change"}}, "known_limit": "Against measurements of liquid metals on crystals with a gap, this method's works of separation did worse than predicting no change. They are those of ideal, clean faces, and can be many times the measured ones, above all on diamond, SiC and nitrides. Our DFT code often warns that a k-mesh, which is shifted off Γ, lacks the crystal's symmetry. For 107 bulk crystals with that warning, the HSE06 gaps were within 0.1 eV of VASP's. Its effect on the slabs is untested.", "warnings": ["Nothing tests how far the two crystals would react in time, or whether this interface could be grown. Other faces, endings or oxygen contents can give very different values."], "substrate": {"formula": "BN", "space_group": "F-43m", "lattice_lengths_A": [3.611, 3.611, 3.611], "face": "(110)", "cells_in_the_ending": 1, "outer_planes_before_relaxing": "BN, BN at 1.3 Å, BN at 2.6 Å", "on_the_relaxed_bare_face": "each element's outermost atom lies at a depth of 0.0 Å for N and 0.2 Å for B", "hse06_gap_eV": 5.79, "r2scan_rvv10_gap_without_spin_orbit_coupling_eV": 4.96, "spin_orbit_coupling_included": false, "bare_ionisation_energy_eV": 7.94, "bare_electron_affinity_eV": 2.15}, "film": {"formula": "Zr5Si3", "space_group": "P6_3/mcm", "lattice_lengths_A": [7.985, 7.985, 5.552], "face": "(10-10)", "cells_in_the_ending": 1, "outer_planes_before_relaxing": "Zr₂, Zr₂ at 0.5 Å, Si₂ at 0.9 Å, Si₂ at 2.5 Å", "on_the_relaxed_bare_face": "each element's outermost atom lies at a depth of 0.0 Å for Zr and 0.9 Å for Si", "note": "The lattice lengths are the unstrained crystal's, and the bare levels the strained film's.", "bare_work_function_eV": 4.01}, "fit": "2 cells of Zr₅Si₃(10-10) on 9 of BN(110), with [1-210] along [1-1-4], in 83.0 Å² and 262 atoms; the film is strained by −2.5% and −4.1% in the plane and +2.0% along its normal", "values": {"electron_barrier_eV": 2.91, "hole_barrier_eV": 2.88, "work_of_separation_J_per_m2": 2.63, "shortest_distance_across_A": 2.14, "interface_dipole_eV": -1.04}, "standard_errors": {}, "definitions": {"electron_barrier_eV": "The substrate's conduction edge less the Fermi level.", "hole_barrier_eV": "The Fermi level less the substrate's valence edge.", "work_of_separation_J_per_m2": "The energy to part the interface into two relaxed slabs, with the film still strained.", "shortest_distance_across_A": "The shortest distance between an atom of the substrate and one of the film.", "interface_dipole_eV": "How far joining raises the film's levels against the substrate's, from where a common vacuum level puts them."}, "search": ["the learned potential PET-MAD, with D3's dispersion, relaxed 30 placings of 3 pairs of endings, and has a work of separation of 2.60 J/m² for this one", "BN ends, before relaxing and in one cell of its face, in BN, BN at 1.3 Å, BN at 2.6 Å", "Zr₅Si₃ ends, before relaxing and in one cell of its face, in Zr₂, Zr₂ at 0.5 Å, Si₂ at 0.9 Å, Si₂ at 2.5 Å"], "other_endings": ["in the same DFT with Zr₅Si₃ ending in Si₂, Zr₂ at 0.4 Å, Zr₂ at 0.9 Å, Zr₂Si₂ at 2.7 Å, which ranks 0.70 J/m² behind: electron barrier 3.30 eV, hole barrier 2.49 eV, dipole −0.98 eV and work of separation 1.82 J/m², with a bare work function of 4.47 eV for Zr₅Si₃ and Si–N nearest across (its joined cell's furthest atom, of Zr, moved 0.39 Å)", "in the same DFT with Zr₅Si₃ ending in Zr₂Si₂, Zr₂ at 1.8 Å, Zr₂ at 2.3 Å, Si₂ at 2.7 Å, which ranks 1.22 J/m² behind: electron barrier 2.76 eV, hole barrier 3.03 eV, dipole −1.21 eV and work of separation 1.42 J/m², with a bare work function of 3.69 eV for Zr₅Si₃ and Si–N nearest across (its joined cell's furthest atom, of Zr, moved 0.80 Å)"], "bonding": "shortest distance across 2.14 Å (Zr–N, the film's atom first); contacts within 1.17 times their covalent radii and 0.7 Å of both atoms' shortest: Zr–N 13.3 per nm² at 2.14–2.77 Å, Zr–B 18.1 per nm² at 2.38–2.94 Å", "structure": {"cell_A": [[2.553, 7.221, 0.0], [-10.212, 3.611, 0.0], [0.0, 0.0, 40.32]], "symbols": "B N B N B N B N B N B N B N B N B N B N B N B N B N B N B N B N B N B N B N B N B N B N B N B N B N B N B N B N B N B N B N B N B N B N B N B N B N B N B N B N B N B N B N B N B N B N B N B N B N B N B N B N B N B N B N B N B N B N B N B N B N B N B N B N B N B N B N B N B N B N B N B N B N B N B N B N B N B N B N B N B N B N B N B N B N B N B N B N B N B N B N B N B N B N B N B N B N B N B N Zr Zr Si Si Zr Zr Zr Zr Si Si Si Si Zr Zr Zr Zr Zr Zr Si Si Zr Zr Zr Zr Si Si Si Si Zr Zr Zr Zr Zr Zr Si Si Zr Zr Zr Zr Si Si Si Si Zr Zr Zr Zr Zr Zr Si Si Zr Zr Zr Zr Si Si Si Si Zr Zr Zr Zr", "substrate_atoms": 198, "positions_from_the_learned_potential_A": [[-7.66, 7.03, 6.95], [-6.38, 6.38, 6.73], [-6.38, 5.41, 7.96], [-7.66, 4.53, 7.97], [-7.66, 3.61, 9.3], [-6.38, 6.32, 9.28], [-6.38, 5.42, 10.55], [-7.66, 4.51, 10.55], [-7.66, 7.22, 11.83], [-6.38, 6.32, 11.83], [-6.38, 5.42, 13.1], [-7.66, 4.51, 13.1], [-7.66, 3.61, 14.38], [-6.38, 6.32, 14.38], [-6.38, 5.42, 15.66], [-7.66, 4.51, 15.66], [-7.65, 3.6, 16.89], [-6.39, 6.32, 16.94], [-6.39, 5.41, 18.22], [-7.66, 4.52, 18.2], [-7.67, 3.46, 19.28], [-6.45, 6.32, 19.47], [-7.66, 10.64, 6.95], [-6.38, 9.99, 6.73], [-6.38, 9.02, 7.96], [-7.66, 8.14, 7.97], [-7.66, 7.22, 9.3], [-6.38, 9.93, 9.28], [-6.38, 9.03, 10.55], [-7.66, 8.12, 10.55], [-10.21, 3.61, 11.83], [-6.38, 9.93, 11.83], [-6.38, 9.03, 13.1], [-7.66, 8.12, 13.1], [-7.66, 7.22, 14.38], [-6.38, 9.93, 14.38], [-6.38, 9.03, 15.66], [-7.66, 8.12, 15.66], [-7.66, 7.21, 16.9], [-6.37, 9.93, 16.92], [-6.37, 9.0, 18.17], [-7.66, 8.15, 18.17], [-7.66, 7.17, 19.33], [-6.38, 9.93, 19.46], [-5.11, 7.03, 6.95], [-3.83, 6.38, 6.73], [-3.83, 5.41, 7.96], [-5.11, 4.53, 7.97], [-5.11, 3.61, 9.3], [-3.83, 6.32, 9.28], [-3.83, 5.42, 10.55], [-5.11, 4.51, 10.55], [-5.11, 7.22, 11.83], [-3.83, 6.32, 11.83], [-3.83, 5.42, 13.1], [-5.11, 4.51, 13.1], [-5.11, 3.61, 14.38], [-3.83, 6.32, 14.38], [-3.83, 5.42, 15.66], [-5.11, 4.51, 15.66], [-5.11, 3.62, 16.93], [-3.83, 6.33, 16.95], [-3.85, 5.43, 18.23], [-5.11, 4.53, 18.23], [-5.09, 3.55, 19.46], [-3.85, 6.34, 19.56], [-7.66, 3.42, 6.95], [-6.38, 2.76, 6.73], [-3.83, 9.02, 7.96], [-5.11, 8.14, 7.97], [-5.11, 7.22, 9.3], [-6.38, 2.71, 9.28], [-3.83, 9.03, 10.55], [-5.11, 8.12, 10.55], [-7.66, 3.61, 11.83], [-6.38, 2.71, 11.83], [-3.83, 9.03, 13.1], [-5.11, 8.12, 13.1], [-5.11, 7.22, 14.38], [-6.38, 2.71, 14.38], [-3.83, 9.03, 15.66], [-5.11, 8.12, 15.66], [-5.11, 7.22, 16.92], [-6.38, 2.71, 16.94], [-3.83, 9.01, 18.24], [-5.12, 8.12, 18.22], [-5.16, 7.12, 19.45], [-6.39, 2.72, 19.51], [-2.55, 7.03, 6.95], [-1.28, 6.38, 6.73], [-1.28, 5.41, 7.96], [-2.55, 4.53, 7.97], [-2.55, 3.61, 9.3], [-1.28, 6.32, 9.28], [-1.28, 5.42, 10.55], [-2.55, 4.51, 10.55], [-2.55, 7.22, 11.83], [-1.28, 6.32, 11.83], [-1.28, 5.42, 13.1], [-2.55, 4.51, 13.1], [-2.55, 3.61, 14.38], [-1.28, 6.32, 14.38], [-1.28, 5.42, 15.66], [-2.55, 4.51, 15.66], [-2.56, 3.62, 16.91], [-1.27, 6.33, 16.94], [-1.27, 5.45, 18.24], [-2.54, 4.57, 18.21], [-2.52, 3.51, 19.28], [-1.27, 6.37, 19.49], [-5.11, 3.42, 6.95], [-3.83, 2.76, 6.73], [-3.83, 1.8, 7.96], [-2.55, 8.14, 7.97], [-2.55, 7.22, 9.3], [-3.83, 2.71, 9.28], [-3.83, 1.81, 10.55], [-2.55, 8.12, 10.55], [-5.11, 3.61, 11.83], [-3.83, 2.71, 11.83], [-3.83, 1.81, 13.1], [-2.55, 8.12, 13.1], [-2.55, 7.22, 14.38], [-3.83, 2.71, 14.38], [-3.83, 1.81, 15.66], [-2.55, 8.12, 15.66], [-2.55, 7.23, 16.93], [-3.83, 2.71, 16.95], [-3.82, 1.81, 18.24], [-2.55, 8.15, 18.24], [-2.55, 7.15, 19.43], [-3.76, 2.78, 19.5], [-0.0, 3.42, 6.95], [-8.94, 6.38, 6.73], [-8.94, 5.41, 7.96], [-0.0, 0.92, 7.97], [-7.66, 10.83, 9.3], [-8.94, 6.32, 9.28], [-8.94, 5.42, 10.55], [0.0, 0.9, 10.55], [0.0, 3.61, 11.83], [-8.94, 6.32, 11.83], [-8.94, 5.42, 13.1], [0.0, 0.9, 13.1], [-7.66, 10.83, 14.38], [-8.94, 6.32, 14.38], [-8.94, 5.42, 15.66], [0.0, 0.9, 15.66], [-7.66, 10.82, 16.89], [-8.94, 6.32, 16.92], [-8.93, 5.4, 18.17], [0.01, 0.9, 18.22], [-7.64, 10.65, 19.26], [-8.96, 6.37, 19.38], [-0.0, 7.03, 6.95], [1.28, 6.38, 6.73], [1.28, 5.41, 7.96], [-0.0, 4.53, 7.97], [0.0, 3.61, 9.3], [1.28, 6.32, 9.28], [1.28, 5.42, 10.55], [0.0, 4.51, 10.55], [0.0, 7.22, 11.83], [1.28, 6.32, 11.83], [1.28, 5.42, 13.1], [0.0, 4.51, 13.1], [0.0, 3.61, 14.38], [1.28, 6.32, 14.38], [1.28, 5.42, 15.66], [0.0, 4.51, 15.66], [-0.0, 3.61, 16.89], [1.27, 6.33, 16.92], [1.28, 5.42, 18.18], [-0.0, 4.55, 18.23], [0.0, 3.47, 19.25], [1.31, 6.33, 19.44], [-2.55, 3.42, 6.95], [-1.28, 2.76, 6.73], [-1.28, 1.8, 7.96], [-2.55, 0.92, 7.97], [0.0, 7.22, 9.3], [-1.28, 2.71, 9.28], [-1.28, 1.81, 10.55], [0.0, 8.12, 10.55], [-2.55, 3.61, 11.83], [-1.28, 2.71, 11.83], [-1.28, 1.81, 13.1], [-2.55, 0.9, 13.1], [0.0, 7.22, 14.38], [-1.28, 2.71, 14.38], [-1.28, 1.81, 15.66], [-2.55, 0.9, 15.66], [-0.01, 7.23, 16.92], [-1.27, 2.71, 16.92], [-1.28, 1.78, 18.16], [-2.55, 0.93, 18.22], [0.03, 7.18, 19.47], [-1.25, 2.74, 19.38], [-5.8, 6.47, 33.49], [-4.53, 1.94, 33.49], [-4.89, 9.03, 33.58], [-2.89, 6.6, 33.59], [-6.78, 3.73, 31.84], [-3.56, 4.69, 31.84], [-1.34, 6.92, 31.26], [-3.89, 7.82, 31.26], [-4.38, 2.36, 30.87], [-5.95, 6.06, 30.87], [-4.67, 9.67, 29.32], [-3.11, 5.97, 29.32], [-2.62, 3.31, 28.91], [-5.17, 4.21, 28.9], [-2.29, 8.3, 28.38], [-5.5, 7.34, 28.38], [-7.11, 2.79, 26.57], [-3.23, 5.63, 26.57], [-6.17, 5.44, 26.57], [-4.17, 2.98, 26.57], [-5.46, 7.39, 24.86], [-2.29, 8.27, 24.82], [-2.61, 3.32, 24.26], [-5.16, 4.22, 24.31], [-3.13, 6.0, 23.74], [-4.69, 9.65, 23.75], [-5.85, 6.16, 22.5], [-4.44, 2.32, 22.46], [-1.32, 6.89, 21.66], [-3.87, 7.85, 21.55], [-3.67, 4.64, 21.35], [-6.62, 3.84, 21.49], [-0.7, 4.67, 33.49], [-9.64, 3.74, 33.49], [0.21, 7.22, 33.58], [-8.0, 8.41, 33.59], [-1.68, 1.92, 31.84], [-8.67, 6.5, 31.84], [-6.45, 8.72, 31.26], [1.22, 6.01, 31.26], [-9.49, 4.17, 30.87], [-0.85, 4.25, 30.87], [0.43, 7.87, 29.32], [-8.22, 7.78, 29.32], [-7.73, 5.12, 28.91], [-0.06, 2.4, 28.9], [-7.39, 10.1, 28.38], [-0.39, 5.54, 28.38], [-2.0, 0.99, 26.57], [-8.34, 7.43, 26.57], [-1.07, 3.63, 26.57], [-9.27, 4.79, 26.57], [-0.39, 5.53, 24.76], [-7.39, 10.11, 24.76], [-7.72, 5.11, 24.3], [-0.06, 2.4, 24.25], [-8.18, 7.81, 23.8], [0.43, 7.83, 23.78], [-0.81, 4.24, 22.3], [-9.53, 4.15, 22.34], [-6.43, 8.71, 21.53], [1.23, 6.01, 21.66], [-8.52, 6.42, 21.48], [-1.89, 1.99, 21.36]], "relaxed_positions_A": [[-7.66, 7.03, 6.95], [-6.38, 6.38, 6.73], [-6.38, 5.41, 7.96], [-7.66, 4.53, 7.97], [-7.66, 3.61, 9.3], [-6.38, 6.32, 9.28], [-6.38, 5.42, 10.55], [-7.66, 4.51, 10.55], [-7.66, 7.22, 11.83], [-6.38, 6.32, 11.83], [-6.38, 5.42, 13.1], [-7.66, 4.51, 13.1], [-7.66, 3.61, 14.38], [-6.38, 6.32, 14.38], [-6.38, 5.42, 15.66], [-7.66, 4.51, 15.66], [-7.66, 3.59, 16.92], [-6.38, 6.31, 16.93], [-6.4, 5.39, 18.24], [-7.67, 4.49, 18.22], [-7.69, 3.45, 19.33], [-6.45, 6.29, 19.47], [-7.66, 10.64, 6.95], [-6.38, 9.99, 6.73], [-6.38, 9.02, 7.96], [-7.66, 8.14, 7.97], [-7.66, 7.22, 9.3], [-6.38, 9.93, 9.28], [-6.38, 9.03, 10.55], [-7.66, 8.12, 10.55], [-10.21, 3.61, 11.83], [-6.38, 9.93, 11.83], [-6.38, 9.03, 13.1], [-7.66, 8.12, 13.1], [-7.66, 7.22, 14.38], [-6.38, 9.93, 14.38], [-6.38, 9.03, 15.66], [-7.66, 8.12, 15.66], [-7.65, 7.21, 16.92], [-6.38, 9.92, 16.91], [-6.38, 8.99, 18.19], [-7.66, 8.13, 18.18], [-7.65, 7.2, 19.4], [-6.4, 9.91, 19.45], [-5.11, 7.03, 6.95], [-3.83, 6.38, 6.73], [-3.83, 5.41, 7.96], [-5.11, 4.53, 7.97], [-5.11, 3.61, 9.3], [-3.83, 6.32, 9.28], [-3.83, 5.42, 10.55], [-5.11, 4.51, 10.55], [-5.11, 7.22, 11.83], [-3.83, 6.32, 11.83], [-3.83, 5.42, 13.1], [-5.11, 4.51, 13.1], [-5.11, 3.61, 14.38], [-3.83, 6.32, 14.38], [-3.83, 5.42, 15.66], [-5.11, 4.51, 15.66], [-5.11, 3.61, 16.95], [-3.83, 6.33, 16.95], [-3.85, 5.43, 18.24], [-5.11, 4.51, 18.24], [-5.08, 3.54, 19.49], [-3.85, 6.35, 19.58], [-7.66, 3.42, 6.95], [-6.38, 2.76, 6.73], [-3.83, 9.02, 7.96], [-5.11, 8.14, 7.97], [-5.11, 7.22, 9.3], [-6.38, 2.71, 9.28], [-3.83, 9.03, 10.55], [-5.11, 8.12, 10.55], [-7.66, 3.61, 11.83], [-6.38, 2.71, 11.83], [-3.83, 9.03, 13.1], [-5.11, 8.12, 13.1], [-5.11, 7.22, 14.38], [-6.38, 2.71, 14.38], [-3.83, 9.03, 15.66], [-5.11, 8.12, 15.66], [-5.11, 7.21, 16.94], [-6.38, 2.7, 16.95], [-3.83, 9.0, 18.26], [-5.12, 8.1, 18.23], [-5.18, 7.11, 19.48], [-6.38, 2.71, 19.54], [-2.55, 7.03, 6.95], [-1.28, 6.38, 6.73], [-1.28, 5.41, 7.96], [-2.55, 4.53, 7.97], [-2.55, 3.61, 9.3], [-1.28, 6.32, 9.28], [-1.28, 5.42, 10.55], [-2.55, 4.51, 10.55], [-2.55, 7.22, 11.83], [-1.28, 6.32, 11.83], [-1.28, 5.42, 13.1], [-2.55, 4.51, 13.1], [-2.55, 3.61, 14.38], [-1.28, 6.32, 14.38], [-1.28, 5.42, 15.66], [-2.55, 4.51, 15.66], [-2.56, 3.61, 16.91], [-1.27, 6.33, 16.94], [-1.27, 5.44, 18.26], [-2.55, 4.57, 18.22], [-2.52, 3.49, 19.25], [-1.27, 6.34, 19.49], [-5.11, 3.42, 6.95], [-3.83, 2.76, 6.73], [-3.83, 1.8, 7.96], [-2.55, 8.14, 7.97], [-2.55, 7.22, 9.3], [-3.83, 2.71, 9.28], [-3.83, 1.81, 10.55], [-2.55, 8.12, 10.55], [-5.11, 3.61, 11.83], [-3.83, 2.71, 11.83], [-3.83, 1.81, 13.1], [-2.55, 8.12, 13.1], [-2.55, 7.22, 14.38], [-3.83, 2.71, 14.38], [-3.83, 1.81, 15.66], [-2.55, 8.12, 15.66], [-2.55, 7.23, 16.94], [-3.82, 2.71, 16.95], [-3.82, 1.8, 18.25], [-2.54, 8.14, 18.25], [-2.54, 7.15, 19.46], [-3.75, 2.8, 19.52], [-0.0, 3.42, 6.95], [-8.94, 6.38, 6.73], [-8.94, 5.41, 7.96], [-0.0, 0.92, 7.97], [-7.66, 10.83, 9.3], [-8.94, 6.32, 9.28], [-8.94, 5.42, 10.55], [0.0, 0.9, 10.55], [0.0, 3.61, 11.83], [-8.94, 6.32, 11.83], [-8.94, 5.42, 13.1], [0.0, 0.9, 13.1], [-7.66, 10.83, 14.38], [-8.94, 6.32, 14.38], [-8.94, 5.42, 15.66], [0.0, 0.9, 15.66], [-7.65, 10.81, 16.91], [-8.93, 6.31, 16.92], [-8.93, 5.39, 18.21], [0.0, 0.89, 18.21], [-7.65, 10.66, 19.29], [-8.96, 6.36, 19.39], [-0.0, 7.03, 6.95], [1.28, 6.38, 6.73], [1.28, 5.41, 7.96], [-0.0, 4.53, 7.97], [0.0, 3.61, 9.3], [1.28, 6.32, 9.28], [1.28, 5.42, 10.55], [0.0, 4.51, 10.55], [0.0, 7.22, 11.83], [1.28, 6.32, 11.83], [1.28, 5.42, 13.1], [0.0, 4.51, 13.1], [0.0, 3.61, 14.38], [1.28, 6.32, 14.38], [1.28, 5.42, 15.66], [0.0, 4.51, 15.66], [0.0, 3.6, 16.91], [1.28, 6.32, 16.92], [1.29, 5.4, 18.21], [-0.0, 4.54, 18.21], [0.0, 3.48, 19.26], [1.29, 6.33, 19.43], [-2.55, 3.42, 6.95], [-1.28, 2.76, 6.73], [-1.28, 1.8, 7.96], [-2.55, 0.92, 7.97], [0.0, 7.22, 9.3], [-1.28, 2.71, 9.28], [-1.28, 1.81, 10.55], [0.0, 8.12, 10.55], [-2.55, 3.61, 11.83], [-1.28, 2.71, 11.83], [-1.28, 1.81, 13.1], [-2.55, 0.9, 13.1], [0.0, 7.22, 14.38], [-1.28, 2.71, 14.38], [-1.28, 1.81, 15.66], [-2.55, 0.9, 15.66], [-0.0, 7.22, 16.94], [-1.27, 2.71, 16.91], [-1.28, 1.77, 18.19], [-2.55, 0.92, 18.23], [0.01, 7.19, 19.51], [-1.25, 2.74, 19.38], [-5.8, 6.53, 33.49], [-4.53, 1.99, 33.49], [-4.89, 9.08, 33.58], [-2.88, 6.66, 33.59], [-6.78, 3.78, 31.84], [-3.56, 4.75, 31.84], [-1.33, 6.98, 31.26], [-3.88, 7.87, 31.26], [-4.38, 2.42, 30.87], [-5.95, 6.11, 30.87], [-4.67, 9.73, 29.32], [-3.1, 6.03, 29.31], [-2.61, 3.37, 28.91], [-5.16, 4.26, 28.9], [-2.28, 8.35, 28.38], [-5.49, 7.4, 28.38], [-7.1, 2.85, 26.57], [-3.22, 5.68, 26.57], [-6.17, 5.49, 26.57], [-4.16, 3.04, 26.57], [-5.48, 7.47, 24.91], [-2.28, 8.31, 24.88], [-2.61, 3.38, 24.25], [-5.16, 4.26, 24.3], [-3.19, 6.09, 23.73], [-4.68, 9.7, 23.73], [-5.8, 6.24, 22.51], [-4.43, 2.35, 22.46], [-1.31, 6.9, 21.73], [-3.84, 7.93, 21.46], [-3.65, 4.72, 21.34], [-6.61, 3.91, 21.49], [-0.69, 4.73, 33.49], [-9.63, 3.8, 33.49], [0.22, 7.28, 33.58], [-7.99, 8.46, 33.59], [-1.67, 1.98, 31.84], [-8.66, 6.55, 31.84], [-6.44, 8.78, 31.26], [1.22, 6.07, 31.26], [-9.48, 4.22, 30.87], [-0.84, 4.31, 30.87], [0.44, 7.92, 29.32], [-8.21, 7.83, 29.31], [-7.72, 5.17, 28.91], [-0.05, 2.46, 28.9], [-7.39, 10.16, 28.38], [-0.38, 5.59, 28.38], [-1.99, 1.04, 26.57], [-8.33, 7.49, 26.57], [-1.06, 3.69, 26.57], [-9.27, 4.84, 26.57], [-0.41, 5.59, 24.79], [-7.39, 10.16, 24.8], [-7.7, 5.18, 24.27], [-0.07, 2.44, 24.24], [-8.21, 7.88, 23.81], [0.43, 7.88, 23.81], [-0.79, 4.27, 22.29], [-9.48, 4.15, 22.32], [-6.47, 8.76, 21.54], [1.23, 6.07, 21.62], [-8.54, 6.48, 21.49], [-1.88, 1.98, 21.37]], "largest_force_eV_per_A": 0.212}, "run_times": ["structure search with the learned potential PET-MAD and D3 (262 atoms): 850 s on 16 vCPUs (AMD EPYC).", "r²SCAN+rVV10 potentials and edges of a bulk crystal in our DFT code (2 atoms): 5 s on 16 vCPUs (AMD EPYC).", "HSE06 band edges of a bulk crystal in our DFT code (2 atoms): 6 s on 16 vCPUs (AMD EPYC).", "r²SCAN+rVV10 relaxation of a slab in our DFT code, 9 runs (64 to 262 atoms): 25 to 2,014 s each on 16 vCPUs (AMD EPYC, Intel Xeon).", "r²SCAN+rVV10 single point of a slab in our DFT code, 7 runs (64 to 262 atoms): 26 to 781 s each on 16 vCPUs (AMD EPYC, Intel Xeon)."]}